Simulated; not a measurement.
{"material": "R-3m Bi(0001) on Pm-3m LaAlO₃(110)", "family": "metals on semiconductors and insulators", "design": {"substrate": "LaAlO3 Pm-3m", "film": "Bi", "fit": 1}, "method": "One abrupt interface between two stoichiometric slabs in vacuum, at 0 K, with the film strained to the substrate. Indices are on the axes of each space group's standard setting. Each crystal was relaxed beforehand in r²SCAN+rVV10 in VASP. The learned potential PET-MAD ranked its faces and endings, and with D3 chose the arrangement, and but for magnetic metals and some other magnets set the film's thinning and inner displacements and each slab's far face, which DFT holds as they are. r²SCAN+rVV10 in our DFT code (PAW, 480 eV, dipole correction) relaxed up to 6 Å on each side of the interface, and the same atoms of each slab alone, for up to three pairs of endings. The values are those of the pair with the highest work of separation less the cost of its two cuts, which is the potential's less what the bare slabs gain in DFT. Band edges are those of the unstrained bulk crystals in HSE06, plus any spin–orbit shift from r²SCAN in VASP, lined up by the atoms' potentials in each slab's middle, and followed to the interface along any field there.", "check_against_measurements": {"summary": "The barriers were compared with published measurements on 249 pairs, whatever face was measured and with a pair's two barriers related by its measured gap, and were 0.45 eV off for electrons and 0.53 for holes (root mean square), with the largest misses on wide gaps. Their differences between two substrates under one metal beat predicting none, though for electrons only narrowly without the gaps of over 5 eV, but those between two metals on one substrate didn't: they were 0.44 eV off against 0.38, though 70% of those measured at 0.2 eV or more had the right sign. The works were compared with those of 62 pairs, mostly from liquid drops on ceramics or glass and then raised by 28% (the median by which the solid metals' calculated surface energies exceed their liquids' measured surface tensions), and were 0.76 J/m² too high on average, most of all on nitrides, SiC and diamond, and their differences were worse than predicting none (1.04 against 0.54 J/m²). The dipole is unchecked. Where two metals' barriers were calculated to differ by 0.65 eV or more, the measured difference was typically a third of that, so a ranking of metals is the calculation's, and may not hold in real contacts. The 25 electron barriers that were calculated at 0.6 eV or less, with 1.5 eV or more for holes, were 0.5 eV too low on average. About a fifth of the library was added after this comparison: most of its magnets, ordered alloys and semimetals, every crystal of over 24 atoms, and those with Pr, Nd or a noble gas. Eleven electron barriers with those metals, seven of them Cr's, were then 0.77 eV off, or 0.43 without Cr on BN, which was 2.2 eV too low. Three more were stopped unfinished.", "properties": {"electron barrier": {"bar": "missed, with an error in a change of substrate of 0.63 eV, against a bar of 0.40 and 1.31 for predicting no change", "least_change_taken_as_resolved": "0.65 eV"}, "hole barrier": {"bar": "missed, with an error in a change of substrate of 0.80 eV, against a bar of 0.40 and 1.71 for predicting no change", "least_change_taken_as_resolved": "0.8 eV"}}, "failed": {"a barrier's change between two metals on one substrate": "an error of 0.44 eV, against a bar of 0.40 and 0.38 for predicting no change", "work of separation": "an error in a change of 1.04 J/m², against a bar of 0.45 and 0.54 for predicting no change"}}, "known_limit": "Against measurements of liquid metals on crystals with a gap, this method's works of separation did worse than predicting no change. They are those of ideal, clean faces, and can be many times the measured ones, above all on diamond, SiC and nitrides.", "warnings": ["Nothing tests how far the two crystals would react in time, or whether this interface could be grown. Other faces, endings or oxygen contents can give very different values."], "caution": "Some of these results are doubtful; see the notes after them.", "substrate": {"formula": "LaAlO3", "space_group": "Pm-3m", "lattice_lengths_A": [3.775, 3.775, 3.775], "face": "(110)", "cells_in_the_ending": 1, "outer_planes_before_relaxing": "O, LaAlO at 1.3 Å, O₂ at 2.7 Å (the cut goes through a plane of O₂, and leaves it partly filled, with O)", "on_the_relaxed_bare_face": "each element's outermost atom lies at a depth of 0.0 Å for O, 0.9 Å for La and 1.1 Å for Al", "hse06_gap_eV": 4.87, "r2scan_rvv10_gap_without_spin_orbit_coupling_eV": 4.0, "spin_orbit_coupling_included": true, "bare_ionisation_energy_eV": 7.39, "bare_electron_affinity_eV": 2.52}, "film": {"formula": "Bi", "space_group": "R-3m", "lattice_lengths_A": [4.524, 4.524, 12.052], "face": "(0001)", "cells_in_the_ending": 1, "outer_planes_before_relaxing": "Bi, Bi at 1.6 Å", "note": "The lattice lengths are the unstrained crystal's, and the bare levels the strained film's.", "bare_work_function_eV": 4.01}, "fit": "7 cells of Bi(0001) on 6 of LaAlO₃(110), with [10-10] along [001], in 120.9 Å² and 252 atoms; the film is strained by +1.1% and −3.6% in the plane and +2.2% along its normal", "values": {"electron_barrier_eV": 1.45, "hole_barrier_eV": 3.42, "work_of_separation_J_per_m2": 0.4, "shortest_distance_across_A": 3.02, "interface_dipole_eV": 0.04}, "standard_errors": {}, "definitions": {"electron_barrier_eV": "The substrate's conduction edge less the Fermi level.", "hole_barrier_eV": "The Fermi level less the substrate's valence edge.", "work_of_separation_J_per_m2": "The energy to part the interface into two relaxed slabs, with the film still strained.", "shortest_distance_across_A": "The shortest distance between an atom of the substrate and one of the film.", "interface_dipole_eV": "How far joining raises the film's levels against the substrate's, from where a common vacuum level puts them."}, "search": ["the learned potential PET-MAD, with D3's dispersion, relaxed 32 placings, and has a work of separation of 0.51 J/m² for this one", "LaAlO₃ ends, before relaxing and in one cell of its face, in O, LaAlO at 1.3 Å, O₂ at 2.7 Å (the cut goes through a plane of O₂, and leaves it partly filled, with O)", "Bi ends, before relaxing and in one cell of its face, in Bi, Bi at 1.6 Å"], "other_endings": [], "bonding": "shortest distance across 3.02 Å (Bi–O, the film's atom first); contacts within 1.17 times their covalent radii and 0.7 Å of both atoms' shortest: Bi–La 4.1 per nm² at 3.54–4.06 Å", "structure": {"cell_A": [[-7.55, 0.0, 0.0], [-3.775, -16.015, 0.0], [0.0, 0.0, 44.8]], "symbols": "O La Al O O O La Al O O O La Al O O O La Al O O O La Al O O O La Al O O O La Al O O O La Al O O O La Al O O O La Al O O O La Al O O O La Al O O O La Al O O O La Al O O O La Al O O O La Al O O O La Al O O O La Al O O O La Al O O O La Al O O O La Al O O O La Al O O O La Al O O O La Al O O O La Al O O O La Al O O O La Al O O O La Al O O O La Al O O O La Al O O O La Al O O O La Al O O O La Al O O O La Al O O O La Al O O O La Al O O O La Al O O O La Al O O O La Al O O O La Al O O O La Al O O O La Al O O Bi Bi Bi Bi Bi Bi Bi Bi Bi Bi Bi Bi Bi Bi Bi Bi Bi Bi Bi Bi Bi Bi Bi Bi Bi Bi Bi Bi Bi Bi Bi Bi Bi Bi Bi Bi Bi Bi Bi Bi Bi Bi", "substrate_atoms": 210, "positions_from_the_learned_potential_A": [[-5.66, -6.35, 7.17], [-7.55, -5.4, 8.13], [-5.66, -7.85, 8.24], [-7.55, -8.15, 8.07], [-5.66, -9.4, 9.38], [-5.66, -6.78, 9.69], [-7.55, -8.03, 10.88], [-5.66, -5.33, 10.85], [-7.55, -5.32, 10.85], [-5.66, -6.61, 12.26], [-5.66, -9.3, 12.14], [-7.55, -10.68, 13.53], [-5.66, -8.01, 13.53], [-7.55, -8.01, 13.53], [-5.66, -9.34, 14.86], [-5.66, -6.67, 14.86], [-7.55, -8.01, 16.2], [-5.66, -10.68, 16.2], [-7.55, -10.68, 16.2], [-5.66, -6.67, 17.53], [-5.66, -9.34, 17.53], [-7.55, -10.68, 18.87], [-5.66, -8.01, 18.87], [-7.55, -8.01, 18.87], [-5.68, -9.29, 20.26], [-5.65, -6.62, 20.14], [-7.55, -8.03, 21.52], [-5.66, -10.68, 21.54], [-7.55, -10.7, 21.56], [-5.64, -6.78, 22.71], [-5.68, -9.43, 23.04], [-7.55, -10.76, 24.29], [-5.66, -7.88, 24.13], [-7.55, -8.1, 24.26], [-5.63, -6.43, 25.26], [-5.66, -1.01, 7.17], [-7.55, -0.06, 8.13], [-5.66, -2.51, 8.24], [-7.55, -2.81, 8.07], [-5.66, -4.06, 9.38], [-5.66, -1.44, 9.69], [-7.55, -2.69, 10.88], [-9.44, -16.01, 10.85], [-3.77, -16.0, 10.85], [-5.66, -1.27, 12.26], [-5.66, -3.96, 12.14], [-7.55, -5.34, 13.53], [-5.66, -2.67, 13.53], [-7.55, -2.67, 13.53], [-5.66, -4.0, 14.86], [-5.66, -1.33, 14.86], [-7.55, -2.67, 16.2], [-5.66, -5.34, 16.2], [-7.55, -5.34, 16.2], [-5.66, -1.33, 17.53], [-5.66, -4.0, 17.53], [-7.55, -5.34, 18.87], [-5.66, -2.67, 18.87], [-7.55, -2.67, 18.87], [-5.66, -3.96, 20.26], [-5.66, -1.28, 20.14], [-7.55, -2.7, 21.5], [-5.66, -5.34, 21.55], [-7.55, -5.34, 21.55], [-5.71, -1.45, 22.7], [-5.68, -4.09, 23.05], [-7.55, -5.42, 24.28], [-5.68, -2.54, 24.14], [-7.55, -2.81, 24.32], [-5.65, -1.08, 25.26], [-1.89, -6.35, 7.17], [-3.77, -5.4, 8.13], [-1.89, -7.85, 8.24], [-3.77, -8.15, 8.07], [-9.44, -9.4, 9.38], [-1.89, -6.78, 9.69], [-3.78, -8.03, 10.88], [-1.89, -5.33, 10.85], [-3.77, -5.32, 10.85], [-1.89, -6.61, 12.26], [-9.44, -9.3, 12.14], [-3.77, -10.68, 13.53], [-1.89, -8.01, 13.53], [-3.77, -8.01, 13.53], [-9.44, -9.34, 14.86], [-1.89, -6.67, 14.86], [-3.77, -8.01, 16.2], [-9.44, -10.68, 16.2], [-3.77, -10.68, 16.2], [-1.89, -6.67, 17.53], [-9.44, -9.34, 17.53], [-3.77, -10.68, 18.87], [-9.44, -8.01, 18.87], [-3.77, -8.01, 18.87], [-9.42, -9.29, 20.26], [-1.9, -6.61, 20.14], [-3.78, -8.02, 21.5], [-9.44, -10.68, 21.54], [-3.77, -10.62, 21.54], [-1.9, -6.79, 22.7], [-9.41, -9.43, 23.04], [-3.77, -10.73, 24.22], [-1.89, -7.88, 24.13], [-3.78, -8.17, 24.27], [-1.92, -6.43, 25.25], [-1.89, -1.01, 7.17], [-3.77, -0.06, 8.13], [-1.89, -2.51, 8.24], [-3.77, -2.81, 8.07], [-1.89, -4.06, 9.38], [-1.89, -1.44, 9.69], [-3.78, -2.69, 10.88], [-5.66, -16.01, 10.85], [-7.55, -16.0, 10.85], [-1.89, -1.27, 12.26], [-1.89, -3.96, 12.14], [-3.77, -5.34, 13.53], [-1.89, -2.67, 13.53], [-3.77, -2.67, 13.53], [-1.89, -4.0, 14.86], [-1.89, -1.33, 14.86], [-3.77, -2.67, 16.2], [-1.89, -5.34, 16.2], [-3.77, -5.34, 16.2], [-1.89, -1.33, 17.53], [-1.89, -4.0, 17.53], [-3.77, -5.34, 18.87], [-1.89, -2.67, 18.87], [-3.77, -2.67, 18.87], [-1.88, -3.95, 20.26], [-1.89, -1.27, 20.14], [-3.78, -2.68, 21.52], [-1.89, -5.34, 21.55], [-3.77, -5.3, 21.56], [-1.84, -1.45, 22.69], [-1.87, -4.09, 23.05], [-3.77, -5.39, 24.27], [-1.87, -2.54, 24.13], [-3.77, -2.77, 24.2], [-1.91, -1.08, 25.24], [-5.66, -11.69, 7.17], [-7.55, -10.74, 8.13], [-5.66, -13.19, 8.24], [-7.55, -13.49, 8.07], [-5.66, -14.74, 9.38], [-5.66, -12.12, 9.69], [-7.55, -13.37, 10.88], [-5.66, -10.67, 10.85], [-7.55, -10.66, 10.85], [-5.66, -11.95, 12.26], [-5.66, -14.64, 12.14], [-3.77, 0.0, 13.53], [-5.66, -13.35, 13.53], [-7.55, -13.35, 13.53], [-5.66, -14.68, 14.86], [-5.66, -12.01, 14.86], [-7.55, -13.35, 16.2], [-1.89, 0.0, 16.2], [-3.77, 0.0, 16.2], [-5.66, -12.01, 17.53], [-5.66, -14.68, 17.53], [-3.77, 0.0, 18.87], [-5.66, -13.35, 18.87], [-7.55, -13.35, 18.87], [-5.68, -14.63, 20.26], [-5.65, -11.95, 20.14], [-7.55, -13.36, 21.52], [-1.89, -0.0, 21.54], [-3.77, -0.01, 21.57], [-5.6, -12.12, 22.7], [-5.66, -14.77, 23.04], [-3.78, -0.07, 24.29], [-5.65, -13.22, 24.13], [-7.55, -13.42, 24.21], [-5.65, -11.76, 25.26], [-9.44, -11.69, 7.17], [-3.77, -10.74, 8.13], [-9.44, -13.19, 8.24], [-3.77, -13.49, 8.07], [-9.44, -14.74, 9.38], [-9.44, -12.12, 9.69], [-3.78, -13.37, 10.88], [-9.44, -10.67, 10.85], [-3.77, -10.66, 10.85], [-9.44, -11.95, 12.26], [-9.44, -14.64, 12.14], [0.0, 0.0, 13.53], [-9.44, -13.35, 13.53], [-3.77, -13.35, 13.53], [-9.44, -14.68, 14.86], [-9.44, -12.01, 14.86], [-3.77, -13.35, 16.2], [-5.66, 0.0, 16.2], [0.0, 0.0, 16.2], [-9.44, -12.01, 17.53], [-9.44, -14.68, 17.53], [0.0, 0.0, 18.87], [-9.44, -13.35, 18.87], [-3.77, -13.35, 18.87], [-9.42, -14.63, 20.26], [-9.45, -11.95, 20.14], [-3.78, -13.37, 21.49], [-5.66, -0.0, 21.54], [-3.77, -15.97, 21.53], [-9.5, -12.12, 22.71], [-9.43, -14.76, 23.04], [-7.55, -0.07, 24.23], [-9.45, -13.22, 24.14], [-3.78, -13.53, 24.33], [-9.46, -11.76, 25.26], [-5.56, -14.53, 37.63], [-3.0, -0.8, 36.0], [-0.4, -0.81, 33.42], [-5.4, -14.54, 31.8], [-6.5, -3.07, 29.31], [-0.21, -0.82, 27.69], [-5.56, -0.8, 37.63], [-6.78, -3.09, 36.0], [-4.18, -3.1, 33.42], [-5.4, -0.8, 31.8], [-2.83, -5.42, 29.26], [-4.01, -3.15, 27.6], [-5.56, -5.38, 37.63], [-6.78, -7.66, 36.0], [-4.18, -7.68, 33.42], [-5.39, -5.38, 31.81], [-2.81, -9.96, 29.23], [-4.02, -7.67, 27.57], [-1.79, -3.09, 37.63], [-3.0, -5.37, 36.0], [-7.95, -5.39, 33.42], [-1.62, -3.1, 31.8], [-6.5, -7.65, 29.29], [-7.78, -5.35, 27.77], [-5.56, -9.95, 37.63], [-6.78, -12.24, 36.0], [-4.18, -12.25, 33.42], [-5.39, -9.97, 31.81], [-10.3, -14.53, 29.27], [-3.99, -12.28, 27.6], [-9.34, -7.67, 37.63], [-3.0, -9.95, 36.0], [-7.95, -9.96, 33.42], [-9.17, -7.68, 31.8], [-6.52, -12.26, 29.24], [-7.76, -9.92, 27.73], [-9.34, -12.24, 37.63], [-10.55, -14.53, 36.0], [-7.95, -14.54, 33.42], [-9.17, -12.25, 31.8], [-2.79, -0.85, 29.22], [-7.76, -14.55, 27.65]], "relaxed_positions_A": [[-5.66, -6.35, 7.17], [-7.55, -5.4, 8.13], [-5.66, -7.85, 8.24], [-7.55, -8.15, 8.07], [-5.66, -9.4, 9.38], [-5.66, -6.78, 9.69], [-7.55, -8.03, 10.88], [-5.66, -5.33, 10.85], [-7.55, -5.32, 10.85], [-5.66, -6.61, 12.26], [-5.66, -9.3, 12.14], [-7.55, -10.68, 13.53], [-5.66, -8.01, 13.53], [-7.55, -8.01, 13.53], [-5.66, -9.34, 14.86], [-5.66, -6.67, 14.86], [-7.55, -8.01, 16.2], [-5.66, -10.68, 16.2], [-7.55, -10.68, 16.2], [-5.66, -6.67, 17.53], [-5.66, -9.34, 17.53], [-7.55, -10.68, 18.87], [-5.66, -8.01, 18.87], [-7.55, -8.01, 18.87], [-5.68, -9.29, 20.27], [-5.65, -6.61, 20.14], [-7.55, -8.04, 21.53], [-5.66, -10.68, 21.55], [-7.55, -10.69, 21.56], [-5.65, -6.79, 22.7], [-5.68, -9.42, 23.05], [-7.55, -10.74, 24.33], [-5.66, -7.86, 24.14], [-7.55, -8.1, 24.27], [-5.64, -6.4, 25.25], [-5.66, -1.01, 7.17], [-7.55, -0.06, 8.13], [-5.66, -2.51, 8.24], [-7.55, -2.81, 8.07], [-5.66, -4.06, 9.38], [-5.66, -1.44, 9.69], [-7.55, -2.69, 10.88], [-9.44, -16.01, 10.85], [-3.77, -16.0, 10.85], [-5.66, -1.27, 12.26], [-5.66, -3.96, 12.14], [-7.55, -5.34, 13.53], [-5.66, -2.67, 13.53], [-7.55, -2.67, 13.53], [-5.66, -4.0, 14.86], [-5.66, -1.33, 14.86], [-7.55, -2.67, 16.2], [-5.66, -5.34, 16.2], [-7.55, -5.34, 16.2], [-5.66, -1.33, 17.53], [-5.66, -4.0, 17.53], [-7.55, -5.34, 18.87], [-5.66, -2.67, 18.87], [-7.55, -2.67, 18.87], [-5.66, -3.95, 20.27], [-5.66, -1.27, 20.14], [-7.55, -2.7, 21.52], [-5.66, -5.34, 21.55], [-7.55, -5.33, 21.55], [-5.71, -1.45, 22.71], [-5.68, -4.09, 23.05], [-7.55, -5.4, 24.3], [-5.67, -2.53, 24.15], [-7.55, -2.81, 24.32], [-5.65, -1.07, 25.26], [-1.89, -6.35, 7.17], [-3.77, -5.4, 8.13], [-1.89, -7.85, 8.24], [-3.77, -8.15, 8.07], [-9.44, -9.4, 9.38], [-1.89, -6.78, 9.69], [-3.78, -8.03, 10.88], [-1.89, -5.33, 10.85], [-3.77, -5.32, 10.85], [-1.89, -6.61, 12.26], [-9.44, -9.3, 12.14], [-3.77, -10.68, 13.53], [-1.89, -8.01, 13.53], [-3.77, -8.01, 13.53], [-9.44, -9.34, 14.86], [-1.89, -6.67, 14.86], [-3.77, -8.01, 16.2], [-9.44, -10.68, 16.2], [-3.77, -10.68, 16.2], [-1.89, -6.67, 17.53], [-9.44, -9.34, 17.53], [-3.77, -10.68, 18.87], [-9.44, -8.01, 18.87], [-3.77, -8.01, 18.87], [-9.42, -9.29, 20.27], [-1.9, -6.6, 20.13], [-3.77, -8.03, 21.52], [-9.44, -10.68, 21.55], [-3.77, -10.61, 21.54], [-1.9, -6.79, 22.7], [-9.42, -9.42, 23.05], [-3.77, -10.72, 24.25], [-1.88, -7.86, 24.14], [-3.78, -8.16, 24.27], [-1.92, -6.41, 25.25], [-1.89, -1.01, 7.17], [-3.77, -0.06, 8.13], [-1.89, -2.51, 8.24], [-3.77, -2.81, 8.07], [-1.89, -4.06, 9.38], [-1.89, -1.44, 9.69], [-3.78, -2.69, 10.88], [-5.66, -16.01, 10.85], [-7.55, -16.0, 10.85], [-1.89, -1.27, 12.26], [-1.89, -3.96, 12.14], [-3.77, -5.34, 13.53], [-1.89, -2.67, 13.53], [-3.77, -2.67, 13.53], [-1.89, -4.0, 14.86], [-1.89, -1.33, 14.86], [-3.77, -2.67, 16.2], [-1.89, -5.34, 16.2], [-3.77, -5.34, 16.2], [-1.89, -1.33, 17.53], [-1.89, -4.0, 17.53], [-3.77, -5.34, 18.87], [-1.89, -2.67, 18.87], [-3.77, -2.67, 18.87], [-1.89, -3.95, 20.27], [-1.89, -1.26, 20.13], [-3.77, -2.69, 21.53], [-1.89, -5.34, 21.55], [-3.77, -5.3, 21.56], [-1.84, -1.46, 22.69], [-1.87, -4.09, 23.05], [-3.77, -5.38, 24.29], [-1.87, -2.52, 24.14], [-3.77, -2.77, 24.22], [-1.9, -1.07, 25.24], [-5.66, -11.69, 7.17], [-7.55, -10.74, 8.13], [-5.66, -13.19, 8.24], [-7.55, -13.49, 8.07], [-5.66, -14.74, 9.38], [-5.66, -12.12, 9.69], [-7.55, -13.37, 10.88], [-5.66, -10.67, 10.85], [-7.55, -10.66, 10.85], [-5.66, -11.95, 12.26], [-5.66, -14.64, 12.14], [-3.77, 0.0, 13.53], [-5.66, -13.35, 13.53], [-7.55, -13.35, 13.53], [-5.66, -14.68, 14.86], [-5.66, -12.01, 14.86], [-7.55, -13.35, 16.2], [-1.89, 0.0, 16.2], [-3.77, 0.0, 16.2], [-5.66, -12.01, 17.53], [-5.66, -14.68, 17.53], [-3.77, 0.0, 18.87], [-5.66, -13.35, 18.87], [-7.55, -13.35, 18.87], [-5.68, -14.62, 20.27], [-5.65, -11.94, 20.13], [-7.55, -13.37, 21.54], [-1.89, -0.0, 21.55], [-3.78, -0.0, 21.57], [-5.6, -12.13, 22.7], [-5.67, -14.76, 23.05], [-3.78, -0.05, 24.33], [-5.65, -13.2, 24.14], [-7.55, -13.42, 24.23], [-5.65, -11.74, 25.24], [-9.44, -11.69, 7.17], [-3.77, -10.74, 8.13], [-9.44, -13.19, 8.24], [-3.77, -13.49, 8.07], [-9.44, -14.74, 9.38], [-9.44, -12.12, 9.69], [-3.78, -13.37, 10.88], [-9.44, -10.67, 10.85], [-3.77, -10.66, 10.85], [-9.44, -11.95, 12.26], [-9.44, -14.64, 12.14], [0.0, 0.0, 13.53], [-9.44, -13.35, 13.53], [-3.77, -13.35, 13.53], [-9.44, -14.68, 14.86], [-9.44, -12.01, 14.86], [-3.77, -13.35, 16.2], [-5.66, 0.0, 16.2], [0.0, 0.0, 16.2], [-9.44, -12.01, 17.53], [-9.44, -14.68, 17.53], [0.0, 0.0, 18.87], [-9.44, -13.35, 18.87], [-3.77, -13.35, 18.87], [-9.42, -14.62, 20.27], [-9.45, -11.94, 20.14], [-3.77, -13.37, 21.51], [-5.66, -0.0, 21.55], [-3.77, -15.96, 21.54], [-9.49, -12.13, 22.71], [-9.43, -14.76, 23.06], [-7.54, -0.05, 24.27], [-9.45, -13.2, 24.15], [-3.78, -13.52, 24.33], [-9.45, -11.75, 25.26], [-5.57, -14.53, 37.69], [-3.01, -0.8, 36.06], [-0.41, -0.82, 33.48], [-5.4, -14.54, 31.85], [-6.52, -3.08, 29.42], [-0.23, -0.81, 27.78], [-5.57, -0.8, 37.69], [-6.79, -3.09, 36.06], [-4.18, -3.1, 33.48], [-5.4, -0.8, 31.86], [-2.85, -5.4, 29.35], [-4.04, -3.14, 27.67], [-5.57, -5.38, 37.69], [-6.79, -7.67, 36.06], [-4.18, -7.68, 33.48], [-5.4, -5.38, 31.86], [-2.83, -9.97, 29.37], [-4.03, -7.69, 27.68], [-1.8, -3.09, 37.69], [-3.01, -5.38, 36.06], [-7.96, -5.39, 33.48], [-1.62, -3.11, 31.85], [-6.54, -7.65, 29.38], [-7.8, -5.33, 27.83], [-5.57, -9.96, 37.69], [-6.79, -12.24, 36.06], [-4.18, -12.26, 33.48], [-5.4, -9.97, 31.85], [-10.33, -14.54, 29.41], [-4.01, -12.28, 27.71], [-9.35, -7.67, 37.69], [-3.01, -9.95, 36.06], [-7.96, -9.97, 33.48], [-9.18, -7.69, 31.85], [-6.56, -12.25, 29.33], [-7.8, -9.9, 27.79], [-9.35, -12.24, 37.69], [-10.56, -14.53, 36.06], [-7.96, -14.54, 33.48], [-9.17, -12.25, 31.85], [-2.82, -0.83, 29.31], [-7.8, -14.53, 27.71]], "largest_force_eV_per_A": 0.015}, "notes_on_the_results": {"warnings": ["LaAlO₃'s bare levels, and so the dipole, are those of its partly filled plane, and may be far from a real surface's. So may the line-up, where the crystals hardly bond.", "Bi has few states at its Fermi level, which its faces, strain or doping can therefore move, and it's calculated without spin–orbit coupling."]}, "run_times": ["structure search with the learned potential PET-MAD and D3 (252 atoms): 652 s on 16 vCPUs (AMD EPYC).", "r²SCAN+rVV10 potentials and edges of a bulk crystal in our DFT code (5 atoms): 4 s on 16 vCPUs (AMD EPYC).", "HSE06 band edges of a bulk crystal in our DFT code (5 atoms): 5 s on 16 vCPUs (AMD EPYC).", "r²SCAN+rVV10 relaxation of a slab in our DFT code, 3 runs (42 to 252 atoms): 66 to 1,378 s each on 16 vCPUs (Intel Xeon).", "r²SCAN+rVV10 single point of a slab in our DFT code (252 atoms): 564 s on 60 vCPUs (Intel Xeon).", "r²SCAN+rVV10 single point of a slab in our DFT code, 2 runs (42 to 210 atoms): 72 to 322 s each on 16 vCPUs (Intel Xeon)."]}